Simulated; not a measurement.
{"material": "P-3m1 Mg₃Nb₆O₁₁(11-20) on R3m GeTe(11-20)", "family": "junctions of semiconductors and insulators", "design": {"substrate": "GeTe", "film": "Mg3Nb6O11", "fit": 1}, "method": "One abrupt interface between two stoichiometric slabs in vacuum, at 0 K, with the film strained to the substrate. Indices are on the axes of each space group's standard setting. Each crystal was relaxed beforehand in r²SCAN+rVV10 in VASP. The learned potential PET-MAD ranked its faces and endings, and with D3 chose the arrangement, and but for magnetic metals and some other magnets set the film's thinning and inner displacements and each slab's far face, which DFT holds as they are. r²SCAN+rVV10 in our DFT code (PAW, 480 eV, dipole correction) relaxed up to 6 Å on each side of the interface, and the same atoms of each slab alone, for up to three pairs of endings. The values are those of the pair with the highest work of separation less the cost of its two cuts, which is the potential's. Band edges are those of the unstrained bulk crystals in HSE06, plus any spin–orbit shift, lined up by the atoms' potentials in each slab's middle, and followed to the interface along any field there. The spin–orbit shifts of GeTe are HSE06's own, on that build. They're how far the whole zone's edges move, against the mean potential, when the coupling is turned on. The spin–orbit shifts of Mg₃Nb₆O₁₁ are from r²SCAN in VASP.", "check_against_measurements": {"summary": "The valence offsets were compared with published measurements on 103 pairs, whatever face was measured, and the conduction offsets on 40, many of them derived from measured gaps. They were 0.91 and 0.93 eV off (root mean square). Half of the valence offsets were within 0.38 eV, but 19 missed by over 1 eV, and the worst by 3.9 eV. Sorted afterwards, those with a face that is said to be made neutral by a partly filled plane, or with a warning of a field, did no better than predicting no change, and those with a gap of over 6 eV were about 1.2 eV off. The work and the dipole are unchecked. About a fifth of the library was added after this comparison: most of its magnets, ordered alloys and semimetals, every crystal of over 24 atoms, and those with Pr, Nd or a noble gas.", "properties": {"valence offset": {"bar": "missed, with a mean error in a change of 0.92 eV, against a bar of 0.35 and 1.76 for predicting no change", "least_change_taken_as_resolved": "0.95 eV"}, "conduction offset": {"bar": "missed, with a mean error in a change of 0.70 eV, against a bar of 0.35 and 1.42 for predicting no change", "least_change_taken_as_resolved": "0.95 eV"}}}, "known_limit": "Our DFT code often warns that a k-mesh, which is shifted off Γ, lacks the crystal's symmetry. For 107 bulk crystals with that warning, the HSE06 gaps were within 0.1 eV of VASP's. Its effect on the slabs is untested.", "warnings": ["Nothing tests how far the two crystals would react in time, or whether this interface could be grown. Other faces, endings or oxygen contents can give very different values."], "caution": "Some of these results are doubtful; see the notes after them.", "substrate": {"formula": "GeTe", "space_group": "R3m", "lattice_lengths_A": [4.177, 4.177, 10.751], "face": "(11-20)", "cells_in_the_ending": 1, "outer_planes_before_relaxing": "GeTe, GeTe at 2.1 Å", "on_the_relaxed_bare_face": "each element's outermost atom lies at a depth of 0.0 Å for Te and 0.2 Å for Ge", "hse06_gap_eV": 0.6, "r2scan_rvv10_gap_without_spin_orbit_coupling_eV": 0.55, "spin_orbit_coupling_included": true, "bare_ionisation_energy_eV": 4.65, "bare_electron_affinity_eV": 4.05}, "film": {"formula": "Mg3Nb6O11", "space_group": "P-3m1", "lattice_lengths_A": [6.031, 6.031, 7.445], "face": "(11-20)", "cells_in_the_ending": 1, "outer_planes_before_relaxing": "Nb₂O₃, Mg₃Nb₂O₅ at 1.5 Å, Nb₄O₆ at 3.0 Å (the cut goes through a plane of Nb₄O₆, and leaves it partly filled, with Nb₂O₃)", "on_the_relaxed_bare_face": "each element's outermost atom lies at a depth of 0.0 Å for O, 0.2 Å for Nb and 1.6 Å for Mg", "note": "The lattice lengths are the unstrained crystal's, and the bare levels the strained film's.", "hse06_gap_eV": 1.18, "r2scan_rvv10_gap_without_spin_orbit_coupling_eV": 0.48, "spin_orbit_coupling_included": true, "bare_ionisation_energy_eV": 4.12, "bare_electron_affinity_eV": 2.93}, "fit": "1 cell of Mg₃Nb₆O₁₁(11-20) on 3 of GeTe(11-20), with [0001] along [1-102], in 77.8 Å² and 226 atoms; the film is strained by +2.2% and −2.2% in the plane and +0.1% along its normal", "values": {"valence_offset_eV": -0.16, "conduction_offset_eV": 0.42, "work_of_separation_J_per_m2": 1.31, "shortest_distance_across_A": 1.86, "interface_dipole_eV": -0.69, "alignment": "straddling (type I), with the lower conduction edge in GeTe and the higher valence edge in GeTe"}, "standard_errors": {"work_of_separation_J_per_m2": 0.11, "valence_offset_eV": 0.16, "conduction_offset_eV": 0.16, "interface_dipole_eV": 0.19, "shortest_distance_across_A": 0.32}, "definitions": {"valence_offset_eV": "The film's valence edge less the substrate's.", "conduction_offset_eV": "The film's conduction edge less the substrate's.", "work_of_separation_J_per_m2": "The energy to part the interface into two relaxed slabs, with the film still strained.", "shortest_distance_across_A": "The shortest distance between an atom of the substrate and one of the film.", "interface_dipole_eV": "How far joining raises the film's levels against the substrate's, from where a common vacuum level puts them.", "standard_errors": "Rough allowances for tied endings, a field in a slab, charge in r²SCAN's bands or a semimetal's gap on the k-mesh. They aren't statistical, and leave out the method's own error."}, "search": ["the learned potential PET-MAD, with D3's dispersion, relaxed 32 placings of 2 pairs of endings, and has a work of separation of 1.40 J/m² for this one", "GeTe ends, before relaxing and in one cell of its face, in GeTe, GeTe at 2.1 Å", "Mg₃Nb₆O₁₁ ends, before relaxing and in one cell of its face, in Nb₂O₃, Mg₃Nb₂O₅ at 1.5 Å, Nb₄O₆ at 3.0 Å (the cut goes through a plane of Nb₄O₆, and leaves it partly filled, with Nb₂O₃)"], "other_endings": ["in the same DFT with Mg₃Nb₆O₁₁ ending in Nb₂O₃, Mg₃Nb₂O₅ at 1.6 Å (the cut goes through a plane of Nb₄O₆, and leaves it partly filled, with Nb₂O₃), which ranks 0.24 J/m² behind: valence offset −0.47 eV, conduction offset +0.11 eV, dipole −1.06 eV and work of separation 1.08 J/m², with a bare ionisation energy of 4.06 eV for Mg₃Nb₆O₁₁ and Nb–Ge nearest across (its joined cell's furthest atom, of Ge, moved 2.43 Å; less sure, for a field in a slab, states deep in a bare slab's gap, a rearranged joined cell, a rearranged bare slab and the start of a reaction or of mixing)", "another pair of endings ties with the first, in this ranking or in the potential's alone, so its values could have come first"], "bonding": "shortest distance across 1.86 Å (O–Ge, the film's atom first); contacts within 1.17 times their covalent radii and 0.7 Å of both atoms' shortest: O–Ge 3.9 per nm² at 1.86–1.89 Å, Nb–Ge 1.3 per nm² at 2.76 Å, Nb–Te 5.1 per nm² at 2.87–2.99 Å, Mg–Te 2.6 per nm² at 2.92–3.06 Å", "structure": {"cell_A": [[4.6, 6.002, 0.0], [-8.358, 6.002, 0.0], [0.0, 0.0, 60.48]], "symbols": "Ge Te Ge Te Ge Te Ge Te Ge Te Ge Te Ge Te Ge Te Ge Te Ge Te Ge Te Ge Te Ge Te Ge Te Ge Te Ge Te Ge Te Ge Te Ge Te Ge Te Ge Te Ge Te Ge Te Ge Te Ge Te Ge Te Ge Te Ge Te Ge Te Ge Te Ge Te Ge Te Ge Te O O O Nb Nb Mg Mg Mg Nb Nb O O O O O Nb Nb O O O O O O Nb Nb Mg Mg Mg Nb Nb O O O O O Nb Nb O O O O O O Nb Nb Mg Mg Mg Nb Nb O O O O O Nb Nb O O O O O O Nb Nb Mg Mg Mg Nb Nb O O O O O Nb Nb O O O O O O Nb Nb Mg Mg Mg Nb Nb O O O O O Nb Nb O O O O O O Nb Nb Mg Mg Mg Nb Nb O O O O O Nb Nb O O O O O O Nb Nb Mg Mg Mg Nb Nb O O O O O Nb Nb O O O O O O Nb Nb Mg Mg Mg Nb Nb O O O O O Nb Nb O O O", "substrate_atoms": 66, "positions_from_the_learned_potential_A": [[-4.34, 6.07, 7.02], [0.07, 8.76, 6.75], [-1.96, 8.94, 8.63], [-6.56, 5.78, 8.82], [-4.13, 6.08, 11.09], [0.1, 8.8, 11.01], [-1.76, 8.99, 13.08], [-6.51, 5.79, 13.08], [-4.06, 5.99, 15.17], [0.11, 8.8, 15.17], [-1.76, 8.99, 17.26], [-6.51, 5.79, 17.26], [-4.06, 5.99, 19.34], [0.11, 8.8, 19.34], [-1.76, 8.99, 21.43], [-6.51, 5.79, 21.43], [-4.17, 5.92, 23.57], [0.08, 8.81, 23.49], [-1.84, 9.03, 25.46], [-6.42, 5.8, 25.45], [-3.46, 7.26, 27.83], [0.15, 8.54, 27.23], [4.3, 6.07, 7.02], [-4.25, 8.76, 6.75], [2.08, 2.94, 8.63], [2.08, 5.78, 8.82], [-0.09, 0.08, 11.09], [-4.22, 8.8, 11.01], [2.28, 2.99, 13.08], [2.13, 5.79, 13.08], [4.58, 5.99, 15.17], [-4.21, 8.8, 15.17], [2.28, 2.99, 17.26], [2.13, 5.79, 17.26], [4.58, 5.99, 19.34], [-4.21, 8.8, 19.34], [2.28, 2.99, 21.43], [2.13, 5.79, 21.43], [4.21, 6.0, 23.72], [-4.28, 8.77, 23.52], [2.08, 3.04, 25.43], [2.15, 5.77, 25.65], [-5.72, 6.15, 27.97], [-3.17, 9.87, 28.5], [-0.02, 6.07, 7.02], [-0.21, 2.76, 6.75], [-2.24, 2.94, 8.63], [-2.24, 5.78, 8.82], [0.19, 6.08, 11.09], [-0.18, 2.79, 11.01], [-2.04, 2.99, 13.08], [-2.19, 5.79, 13.08], [0.26, 5.99, 15.17], [-0.17, 2.79, 15.17], [-2.04, 2.99, 17.26], [-2.19, 5.79, 17.26], [0.26, 5.99, 19.34], [-0.17, 2.79, 19.34], [-2.04, 2.99, 21.43], [-2.19, 5.79, 21.43], [0.25, 6.01, 23.61], [-0.32, 2.8, 23.88], [-1.75, 3.19, 26.51], [-2.25, 5.77, 25.8], [3.0, 5.85, 29.29], [0.81, 1.91, 28.83], [-3.01, 10.02, 53.73], [1.38, 3.93, 53.49], [-7.41, 6.96, 53.56], [-0.99, 0.93, 53.46], [-4.95, 10.05, 53.53], [1.22, 2.45, 52.15], [-1.73, 4.13, 51.78], [-4.17, 6.91, 51.84], [1.45, 5.44, 52.18], [-7.39, 5.37, 52.32], [-0.62, 5.59, 52.13], [-5.28, 5.42, 52.07], [-0.61, 8.5, 51.96], [-0.97, 2.44, 52.15], [-5.07, 8.55, 52.16], [-4.88, 10.11, 50.77], [-1.03, 0.84, 50.79], [-7.33, 6.96, 50.77], [1.39, 4.01, 50.73], [1.44, 6.97, 50.61], [-2.75, 10.0, 50.66], [-2.76, 6.96, 50.54], [-3.14, 4.01, 50.51], [-5.22, 3.88, 50.61], [-0.68, 7.1, 50.62], [-2.96, 5.49, 49.08], [-6.16, 7.05, 49.15], [0.21, 3.9, 49.09], [-2.63, 8.5, 49.12], [-3.28, 2.45, 49.12], [-4.89, 8.58, 49.17], [-1.03, 2.36, 49.17], [3.53, 5.48, 49.15], [-5.06, 5.42, 49.11], [-0.86, 5.54, 49.13], [-0.7, 7.09, 47.74], [-5.21, 3.86, 47.73], [-3.13, 3.97, 47.71], [-2.79, 6.98, 47.71], [-2.75, 9.97, 47.62], [1.43, 6.98, 47.62], [1.39, 3.98, 47.54], [-7.31, 6.97, 47.54], [-1.03, 0.87, 47.51], [-4.88, 10.09, 47.52], [1.22, 2.48, 46.12], [-1.94, 4.06, 46.11], [-3.98, 6.89, 46.12], [1.54, 5.48, 46.12], [-7.45, 5.48, 46.11], [-0.7, 5.59, 46.12], [-5.21, 5.36, 46.12], [-0.66, 8.48, 46.11], [-0.89, 2.39, 46.11], [-5.02, 8.56, 46.12], [-4.88, 10.09, 44.72], [-1.03, 0.86, 44.71], [-7.3, 6.97, 44.69], [1.39, 3.98, 44.7], [1.43, 6.97, 44.6], [-2.75, 9.98, 44.61], [-2.79, 6.98, 44.52], [-3.13, 3.97, 44.52], [-5.21, 3.87, 44.49], [-0.7, 7.09, 44.5], [-2.96, 5.48, 43.1], [-6.11, 7.06, 43.1], [0.2, 3.89, 43.1], [-2.64, 8.48, 43.1], [-3.27, 2.48, 43.1], [-4.88, 8.59, 43.1], [-1.03, 2.36, 43.1], [3.52, 5.48, 43.1], [-5.07, 5.39, 43.09], [-0.84, 5.56, 43.1], [-0.7, 7.09, 41.7], [-5.21, 3.86, 41.7], [-3.13, 3.97, 41.68], [-2.79, 6.98, 41.68], [-2.75, 9.97, 41.58], [1.43, 6.98, 41.59], [1.39, 3.98, 41.5], [-7.31, 6.97, 41.5], [-1.03, 0.87, 41.48], [-4.88, 10.09, 41.48], [1.22, 2.48, 40.08], [-1.94, 4.06, 40.08], [-3.98, 6.89, 40.08], [1.54, 5.48, 40.08], [-7.45, 5.48, 40.08], [-0.7, 5.59, 40.08], [-5.21, 5.36, 40.08], [-0.66, 8.48, 40.08], [-0.89, 2.39, 40.08], [-5.02, 8.56, 40.08], [-4.88, 10.09, 38.68], [-1.03, 0.86, 38.68], [-7.3, 6.97, 38.66], [1.39, 3.98, 38.66], [1.43, 6.97, 38.57], [-2.75, 9.98, 38.57], [-2.79, 6.98, 38.48], [-3.13, 3.97, 38.48], [-5.21, 3.87, 38.46], [-0.7, 7.09, 38.46], [-2.96, 5.48, 37.06], [-6.11, 7.06, 37.06], [0.2, 3.89, 37.06], [-2.64, 8.48, 37.06], [-3.27, 2.48, 37.06], [-4.88, 8.59, 37.06], [-1.03, 2.36, 37.06], [3.52, 5.48, 37.06], [-5.07, 5.39, 37.06], [-0.84, 5.56, 37.06], [-0.7, 7.09, 35.67], [-5.21, 3.86, 35.66], [-3.13, 3.97, 35.64], [-2.79, 6.98, 35.64], [-2.75, 9.97, 35.55], [1.43, 6.98, 35.55], [1.39, 3.98, 35.47], [-7.31, 6.97, 35.47], [-1.03, 0.87, 35.44], [-4.88, 10.09, 35.44], [1.23, 2.48, 34.07], [-1.94, 4.06, 34.04], [-3.95, 6.91, 34.0], [1.54, 5.49, 34.05], [-7.45, 5.46, 34.04], [-0.69, 5.6, 34.03], [-5.23, 5.38, 34.05], [-0.69, 8.49, 34.02], [-0.88, 2.41, 34.1], [-5.02, 8.57, 34.07], [-4.87, 10.08, 32.6], [-1.04, 0.89, 32.65], [-7.32, 6.99, 32.65], [1.41, 3.97, 32.62], [1.43, 7.03, 32.62], [-2.76, 9.97, 32.48], [-2.73, 6.98, 32.41], [-3.19, 4.02, 32.51], [-5.24, 3.91, 32.4], [-0.68, 7.11, 32.4], [-2.9, 5.49, 31.04], [-6.05, 7.13, 31.13], [0.16, 3.82, 31.12], [-2.63, 8.49, 30.92], [-3.22, 2.51, 31.02], [-4.73, 8.51, 31.23], [-1.16, 2.47, 31.3], [3.43, 5.53, 31.11], [-5.06, 5.44, 31.05], [-0.74, 5.55, 31.01], [-0.52, 7.05, 29.63], [-5.13, 3.97, 29.57], [-3.11, 4.02, 29.75], [-2.63, 6.85, 29.5], [1.52, 6.92, 29.74]], "relaxed_positions_A": [[-4.34, 6.07, 7.02], [0.07, 8.76, 6.75], [-1.96, 8.94, 8.63], [-6.56, 5.78, 8.82], [-4.13, 6.08, 11.09], [0.1, 8.8, 11.01], [-1.76, 8.99, 13.08], [-6.51, 5.79, 13.08], [-4.06, 5.99, 15.17], [0.11, 8.8, 15.17], [-1.76, 8.99, 17.26], [-6.51, 5.79, 17.26], [-4.06, 5.99, 19.34], [0.11, 8.8, 19.34], [-1.76, 8.99, 21.43], [-6.51, 5.79, 21.43], [-4.13, 5.97, 23.58], [0.14, 8.81, 23.41], [-1.73, 9.03, 25.45], [-6.41, 5.82, 25.42], [-3.67, 7.09, 27.98], [0.28, 8.56, 27.17], [4.3, 6.07, 7.02], [-4.25, 8.76, 6.75], [2.08, 2.94, 8.63], [2.08, 5.78, 8.82], [-0.09, 0.08, 11.09], [-4.22, 8.8, 11.01], [2.28, 2.99, 13.08], [2.13, 5.79, 13.08], [4.58, 5.99, 15.17], [-4.21, 8.8, 15.17], [2.28, 2.99, 17.26], [2.13, 5.79, 17.26], [4.58, 5.99, 19.34], [-4.21, 8.8, 19.34], [2.28, 2.99, 21.43], [2.13, 5.79, 21.43], [4.24, 6.03, 23.71], [-4.29, 8.78, 23.54], [2.05, 3.07, 25.43], [2.15, 5.76, 25.59], [-6.01, 6.03, 28.03], [-3.15, 9.71, 28.29], [-0.02, 6.07, 7.02], [-0.21, 2.76, 6.75], [-2.24, 2.94, 8.63], [-2.24, 5.78, 8.82], [0.19, 6.08, 11.09], [-0.18, 2.79, 11.01], [-2.04, 2.99, 13.08], [-2.19, 5.79, 13.08], [0.26, 5.99, 15.17], [-0.17, 2.79, 15.17], [-2.04, 2.99, 17.26], [-2.19, 5.79, 17.26], [0.26, 5.99, 19.34], [-0.17, 2.79, 19.34], [-2.04, 2.99, 21.43], [-2.19, 5.79, 21.43], [0.28, 6.01, 23.55], [-0.4, 2.85, 23.91], [-1.65, 3.29, 26.58], [-2.26, 5.87, 25.9], [3.04, 5.84, 29.3], [0.72, 1.9, 28.87], [-3.0, 9.98, 53.72], [1.39, 3.9, 53.48], [-7.41, 6.93, 53.55], [-0.98, 0.9, 53.45], [-4.95, 10.02, 53.52], [1.22, 2.41, 52.14], [-1.73, 4.09, 51.77], [-4.17, 6.88, 51.83], [1.45, 5.41, 52.17], [-7.39, 5.33, 52.32], [-0.61, 5.56, 52.12], [-5.28, 5.39, 52.06], [-0.6, 8.46, 51.95], [-0.96, 2.41, 52.14], [-5.06, 8.52, 52.15], [-4.87, 10.07, 50.76], [-1.03, 0.8, 50.78], [-7.33, 6.93, 50.76], [1.4, 3.97, 50.72], [1.44, 6.93, 50.6], [-2.74, 9.97, 50.65], [-2.76, 6.93, 50.53], [-3.14, 3.98, 50.5], [-5.22, 3.85, 50.6], [-0.67, 7.07, 50.61], [-2.96, 5.45, 49.07], [-6.15, 7.01, 49.14], [0.21, 3.86, 49.08], [-2.62, 8.47, 49.11], [-3.27, 2.42, 49.11], [-4.88, 8.55, 49.16], [-1.03, 2.33, 49.16], [3.54, 5.44, 49.14], [-5.05, 5.39, 49.1], [-0.85, 5.5, 49.12], [-0.7, 7.05, 47.73], [-5.21, 3.83, 47.72], [-3.12, 3.94, 47.7], [-2.78, 6.95, 47.71], [-2.74, 9.94, 47.61], [1.44, 6.94, 47.61], [1.4, 3.94, 47.53], [-7.3, 6.94, 47.53], [-1.03, 0.83, 47.5], [-4.88, 10.06, 47.51], [1.23, 2.44, 46.11], [-1.93, 4.02, 46.11], [-3.97, 6.86, 46.11], [1.54, 5.44, 46.11], [-7.45, 5.44, 46.11], [-0.69, 5.55, 46.11], [-5.21, 5.33, 46.11], [-0.65, 8.44, 46.1], [-0.88, 2.36, 46.1], [-5.02, 8.52, 46.11], [-4.88, 10.05, 44.71], [-1.03, 0.83, 44.71], [-7.3, 6.94, 44.69], [1.4, 3.94, 44.69], [1.44, 6.94, 44.59], [-2.74, 9.95, 44.6], [-2.78, 6.95, 44.51], [-3.13, 3.94, 44.51], [-5.21, 3.83, 44.48], [-0.7, 7.06, 44.49], [-2.95, 5.44, 43.09], [-6.11, 7.02, 43.09], [0.21, 3.86, 43.09], [-2.64, 8.44, 43.09], [-3.27, 2.44, 43.09], [-4.87, 8.55, 43.09], [-1.03, 2.33, 43.09], [3.53, 5.44, 43.09], [-5.06, 5.36, 43.09], [-0.84, 5.52, 43.09], [-0.7, 7.05, 41.69], [-5.21, 3.83, 41.69], [-3.12, 3.94, 41.67], [-2.78, 6.95, 41.67], [-2.74, 9.94, 41.58], [1.44, 6.94, 41.58], [1.4, 3.94, 41.49], [-7.3, 6.94, 41.49], [-1.03, 0.83, 41.47], [-4.88, 10.06, 41.47], [1.23, 2.44, 40.07], [-1.93, 4.02, 40.07], [-3.97, 6.86, 40.07], [1.54, 5.44, 40.07], [-7.45, 5.44, 40.07], [-0.69, 5.55, 40.07], [-5.21, 5.33, 40.07], [-0.65, 8.44, 40.07], [-0.88, 2.36, 40.07], [-5.02, 8.52, 40.07], [-4.88, 10.05, 38.68], [-1.03, 0.83, 38.67], [-7.3, 6.94, 38.65], [1.4, 3.94, 38.65], [1.44, 6.94, 38.56], [-2.74, 9.95, 38.56], [-2.78, 6.95, 38.48], [-3.13, 3.94, 38.47], [-5.21, 3.83, 38.45], [-0.7, 7.06, 38.45], [-2.95, 5.44, 37.05], [-6.11, 7.02, 37.05], [0.21, 3.86, 37.05], [-2.64, 8.44, 37.05], [-3.27, 2.44, 37.05], [-4.87, 8.55, 37.05], [-1.03, 2.33, 37.05], [3.53, 5.44, 37.05], [-5.06, 5.36, 37.05], [-0.84, 5.52, 37.06], [-0.7, 7.05, 35.66], [-5.21, 3.83, 35.65], [-3.12, 3.94, 35.63], [-2.78, 6.95, 35.63], [-2.74, 9.94, 35.54], [1.44, 6.94, 35.54], [1.4, 3.94, 35.46], [-7.3, 6.94, 35.46], [-1.03, 0.83, 35.43], [-4.88, 10.06, 35.44], [1.23, 2.44, 34.07], [-1.93, 4.02, 34.05], [-3.96, 6.87, 34.01], [1.55, 5.47, 34.04], [-7.46, 5.42, 34.03], [-0.7, 5.58, 34.0], [-5.22, 5.34, 34.02], [-0.68, 8.45, 34.02], [-0.88, 2.38, 34.08], [-5.01, 8.53, 34.04], [-4.87, 10.05, 32.6], [-1.04, 0.86, 32.64], [-7.31, 6.96, 32.64], [1.41, 3.93, 32.62], [1.42, 6.98, 32.6], [-2.75, 9.93, 32.47], [-2.74, 6.96, 32.39], [-3.17, 3.98, 32.49], [-5.23, 3.87, 32.39], [-0.68, 7.07, 32.4], [-2.9, 5.42, 31.05], [-6.03, 7.11, 31.17], [0.12, 3.81, 31.19], [-2.65, 8.46, 30.96], [-3.22, 2.46, 31.02], [-4.71, 8.49, 31.17], [-1.17, 2.43, 31.25], [3.45, 5.5, 31.08], [-5.06, 5.4, 31.03], [-0.76, 5.54, 30.99], [-0.54, 7.01, 29.6], [-5.11, 3.93, 29.57], [-3.09, 3.95, 29.72], [-2.69, 6.81, 29.56], [1.5, 6.86, 29.72]], "largest_force_eV_per_A": 0.073}, "notes_on_the_results": {"warnings": ["Alone, the slab of Mg₃Nb₆O₁₁ has states deep in its gap, as a face that isn't fully reconstructed does. Its bare levels, the dipole and the work may therefore be far from a real surface's, and so may the line-up where the crystals hardly bond.", "The joined cell has rearranged, moving an atom of Ge in GeTe by 3.2 Å, and another search could end elsewhere.", "The crystals have begun to react or mix, and the values include that. These atoms have lost at least half of their shortest bonds to their own crystal, and are bonded to the other: 2 Ge of GeTe (from Te to O) and 1 Te of GeTe (from Ge to Nb).", "The comparison with measurements had no search of the whole zone, and took every spin–orbit shift from r²SCAN, so it doesn't test how the edges of GeTe are found here."]}, "run_times": ["structure search with the learned potential PET-MAD and D3 (226 atoms): 472 s on 16 vCPUs (Intel Xeon).", "r²SCAN+rVV10 potentials and edges of a bulk crystal in our DFT code, 2 runs (2 to 20 atoms): 6 to 11 s each on 16 vCPUs (AMD EPYC).", "HSE06 band edges of a bulk crystal in our DFT code, 2 runs (2 to 20 atoms): 11 to 12 s each on 16 vCPUs (AMD EPYC).", "r²SCAN+rVV10 relaxation of a slab in our DFT code, 5 runs (66 to 226 atoms): 71 to 2,811 s each on 16 vCPUs (AMD EPYC, Intel Xeon).", "r²SCAN+rVV10 single point of a slab in our DFT code, 5 runs (66 to 226 atoms): 37 to 548 s each on 16 vCPUs (AMD EPYC, Intel Xeon).", "HSE06 band edges of GeTe, at listed points and over the zone, in our DFT code (2 atoms): 11 s on 16 vCPUs (AMD EPYC).", "HSE06 band edges of GeTe over the zone, without and with spin–orbit coupling, each started from r²SCAN, in our DFT code (2 atoms): 110 s on 16 vCPUs (Intel Xeon).", "HSE06 band edges of Mg₃Nb₆O₁₁, at listed points and over the zone, in our DFT code (20 atoms): 29 s on 16 vCPUs (Intel Xeon)."]}